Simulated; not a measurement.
{"formula": "Pm(SeO3)F", "space_group": "P2_1/m", "property": "band gap", "method": {"name": "HSE06, without phonons or spin–orbit coupling", "program": "our DFT code", "known_error": "In our tests on crystals other than halides to which it gave 4 to 6 eV, HSE06 missed 14 measured band gaps by 0.4 eV on average, nearly always too narrow, and 28 edges of absorption by as much, either way."}, "notes": ["HSE06's band edges were sought on its k-mesh, at points where the ground state's bands lie at or near their edges, and where its own levels pointed to a narrower gap. So a place that symmetry doesn't fix is usually taken from those bands, and is only rough.", "Real 4f levels can lie within the gap, and absorb light below it.", "Coordinates of k are in the reciprocal axes of the conventional cell.", "The remaining notes are on the crystal's structure and ground state.", "Pm is calculated as trivalent, with its 4f electrons held in the core, so their moment and levels are left out. Its PAW file is pslibrary's, regenerated with an added f projector that was set by agreement with VASP."], "structure": {"cell": {"a": 4.56, "b": 7.218, "c": 6.672, "beta": 97.62}, "sites": [["Pm", "2e", 0.0452, 0.25, 0.138], ["Se", "2e", 0.8145, 0.25, 0.6463], ["O", "2e", 0.0747, 0.25, 0.4926], ["O", "4f", 0.0725, 0.5768, 0.1834], ["F", "2e", 0.5459, 0.25, 0.151]], "relaxed_in": "r²SCAN", "starting_structure": "a guess, made by putting other elements into another crystal's structure, and relaxing or resizing it with learned potentials"}, "values": {"band_gap_eV": 5.56, "gap_type": "indirect", "valence_top_at": "zone-boundary point k = (0.5, 0, 0)", "conduction_bottom_at": "zone-boundary point k = (0.5, 0, −0.5)", "least_direct_gap_eV": 5.67, "least_direct_gap_at": "near k = (0.47, 0.02, −0.24)"}, "ground_state": {"method": "r²SCAN", "program": "our DFT code", "energy_above_hull_meV_per_atom": 37, "band_gap_eV": 4.53, "magnetic_order_without_4f_moments": "none"}, "notes_on_the_results": {"notes": ["The remaining notes are on the crystal's structure and ground state.", "Another structure of this formula, one built by analogy with a form of HoSeO₃F, in space group P2_1/c, lies 30 meV per atom below the crystal."]}, "run_times": {"this_property": ["Our DFT code, HSE06 single point with band energies (12 atoms, 24 k-points, bands at 3 k-points): 40 s on 16 vCPUs (Intel Xeon)."]}}